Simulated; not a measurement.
{"formula": "Cu5Al2Te7", "space_group": "C2", "property": "orbital make-up of the electronic states", "method": {"name": "r²SCAN+rVV10, with Löwdin's projections of the states", "program": "our DFT code", "known_error": "In our tests on 61 crystals, our DFT code and VASP agreed within 0.05 eV on a centre and 1 point on a share nine times in ten, but another choice of orbitals often changes a share by 10 to 60% of itself, and typically moves a centre by 0.1 eV, or by 0.3 for an early metal's d and 0.7 for a metal's p."}, "notes": ["Our DFT code projects the states on free atoms' orbitals, made orthogonal by Löwdin's method, and our own script averages over energy, so counts and shares are approximate.", "A shell's centre is the mean energy of the middle 80% of its filled states, over all its element's atoms, and its marks are the means around their 10% and 90% points. Its count includes its share of the bonds, so a formally empty shell has one too.", "Energies are from the Fermi level, and states are counted down to −12 eV, or −17 for Al 3p, Te 5s and Te 5p. A shell may have gaps between its marks, so its centre is a mean and needn't be a level. Weight in a distant band can pull a mark far out, and the centre too.", "Densities of states are of both spins, and are converged to about 5%, except beside narrow peaks and in dips. Those at the Fermi level are averaged over about 0.1 eV, so beside a steep edge they take in its tail.", "The rest of the states lies in shells that aren't named, such as most elements' outer s, or in no orbital, as between the atoms. Most metals' empty p shells aren't projected on, so their neighbours' counts and shares take in part of that weight.", "These states are calculated without spin–orbit coupling, which would split Te 5p."], "values": {"filled_shells": {"Cu 3d": {"electrons_per_atom": 9.7, "centre_eV": -2.47, "lower_mark_eV": -3.5, "upper_mark_eV": -1.2}, "Al 3p": {"electrons_per_atom": 1.8, "centre_eV": null, "lower_mark_eV": null, "upper_mark_eV": -1.2}, "Te 5s": {"electrons_per_atom": 1.7, "centre_eV": -11.42, "lower_mark_eV": -12.1, "upper_mark_eV": -7.6}, "Te 5p": {"electrons_per_atom": 4.5, "centre_eV": -2.94, "lower_mark_eV": -5.1, "upper_mark_eV": -0.6}}, "states_at_the_fermi_level_per_eV_per_atom": 0.52, "mean_states_per_eV_per_atom_in_ranges_from_the_fermi_level": {"−1.5 to 0 eV": 0.8, "−0.3 to 0 eV": 0.6, "0 to 0.3 eV": 0.44, "0 to 1.5 eV": 0.14}, "shares_at_the_fermi_level_percent": {"Te 5p": 64, "Cu 3d": 28, "Al 3p": 2, "Te 5s": 1, "the rest": 5}, "states_at_the_fermi_level_per_eV_per_atom_of_its_element": {"Cu 3d": 0.41, "Al 3p": 0.073, "Te 5s": 0.011, "Te 5p": 0.67}}, "structure": {"cell": {"a": 13.296, "b": 5.925, "c": 9.326, "beta": 98.31}, "sites": [["Cu", "2a", 0, 0, 0], ["Cu", "4c", 0.1443, 0.0042, 0.4272], ["Cu", "4c", 0.2149, 0.5009, 0.1429], ["Al", "4c", 0.0723, 0.4946, 0.718], ["Te", "2b", 0, 0.7636, 0.5], ["Te", "4c", 0.0762, 0.2455, 0.2109], ["Te", "4c", 0.1446, 0.7584, 0.9348], ["Te", "4c", 0.2181, 0.2453, 0.6408]], "relaxed_in": "r²SCAN+rVV10", "starting_structure": "a guess, made by putting other elements into another crystal's structure, and relaxing or resizing it with learned potentials"}, "ground_state": {"method": "r²SCAN+rVV10", "program": "our DFT code", "energy_above_hull_meV_per_atom": 10, "magnetic_order": "none"}, "notes_on_the_results": {"notes": ["Part of Al 3p lies far down, among the s bands, which pull its lower mark down to −11.5 eV, and can pull its centre too, which comes out at −5.02 eV, so neither is given as a value.", "Within 1.5 eV of the Fermi level the density of states, per eV and atom and averaged over about 0.1 eV, is highest (1.09) at the lower end of that range. Within 1.5 eV of the Fermi level it is lowest (0.000) at the upper end of that range."]}, "run_times": {"this_property": ["Our DFT code, r²SCAN+rVV10 single point with density of states (14 atoms, 196 k-points, 1,008-point k-mesh for the density of states): 2.7 min on 16 vCPUs (AMD EPYC)."]}}